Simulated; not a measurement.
{"formula": "Ac2Ni2Br", "space_group": "R-3m", "property": "orbital make-up of the electronic states", "method": {"name": "r²SCAN+rVV10, with Löwdin's projections of the states", "program": "our DFT code", "known_error": "In our tests on 61 crystals, our DFT code and VASP agreed within 0.05 eV on a centre and 1 point on a share nine times in ten, but another choice of orbitals often changes a share by 10 to 60% of itself, and typically moves a centre by 0.1 eV, or by 0.3 for an early metal's d and 0.7 for a metal's p."}, "notes": ["Our DFT code projects the states on free atoms' orbitals, made orthogonal by Löwdin's method, and our own script averages over energy, so counts and shares are approximate.", "A shell's centre is the mean energy of the middle 80% of its filled states, over all its element's atoms, and its marks are the means around their 10% and 90% points. Its count includes its share of the bonds, so a formally empty shell has one too.", "Energies are from the Fermi level, and states are counted down to −12 eV, or −17 for Ac 6d and Br 4p. A shell may have gaps between its marks, so its centre is a mean and needn't be a level. Weight in a distant band can pull a mark far out, and the centre too.", "Densities of states are of both spins, and are converged to about 5%, except beside narrow peaks and in dips. Those at the Fermi level are averaged over about 0.1 eV, so beside a steep edge they take in its tail.", "The rest of the states lies in shells that aren't named, such as most elements' outer s, or in no orbital, as between the atoms. Most metals' empty p shells aren't projected on, so their neighbours' counts and shares take in part of that weight.", "The d shell of Ac is wide enough to take in part of the neighbours' states, so its weight in the filled states and at the Fermi level can be too high.", "The f shell of Ac is empty in the free atom, so its count is mixed in from other states, and its weight in the filled states and at the Fermi level depends much on the projection.", "These states are calculated without spin–orbit coupling, which would split Br 4p."], "structure": {"cell": {"a": 4.15, "c": 26.556}, "sites": [["Ac", "6c", 0, 0, 0.4274], ["Ni", "6c", 0, 0, 0.1667], ["Br", "3a", 0, 0, 0]], "relaxed_in": "r²SCAN+rVV10", "starting_structure": "a guess, made by putting other elements into another crystal's structure, and relaxing or resizing it with learned potentials"}, "values": {"filled_shells": {"Ac 6d": {"electrons_per_atom": 2.2, "centre_eV": -2.49, "lower_mark_eV": -6.3, "upper_mark_eV": -0.3}, "Ac 5f": {"electrons_per_atom": 0.4, "centre_eV": -2.63, "lower_mark_eV": -5.7, "upper_mark_eV": -0.6}, "Ni 3d": {"electrons_per_atom": 8.8, "centre_eV": -1.94, "lower_mark_eV": -2.8, "upper_mark_eV": -0.8}, "Br 4p": {"electrons_per_atom": 5.3, "centre_eV": -5.8, "lower_mark_eV": -6.4, "upper_mark_eV": -4.8}}, "states_at_the_fermi_level_per_eV_per_atom": 0.76, "mean_states_per_eV_per_atom_in_ranges_from_the_fermi_level": {"−1.5 to 0 eV": 0.94, "−0.3 to 0 eV": 1.17, "0 to 0.3 eV": 0.56, "0 to 1.5 eV": 0.83}, "shares_at_the_fermi_level_percent": {"Ni 3d": 46, "Ac 6d": 36, "Ac 5f": 4, "Br 4p": 2, "the rest": 12}, "states_at_the_fermi_level_per_eV_per_atom_of_its_element": {"Ac 6d": 0.68, "Ac 5f": 0.081, "Ni 3d": 0.87, "Br 4p": 0.06}}, "ground_state": {"method": "r²SCAN+rVV10", "program": "our DFT code", "energy_above_hull_meV_per_atom": 0, "magnetic_order": "none"}, "notes_on_the_results": {"notes": ["Within 1.5 eV of the Fermi level the density of states, per eV and atom and averaged over about 0.1 eV, is highest (2.09) at −1.10 eV. It stays above half of that from −1.23 to −0.93 eV. Within 1.5 eV of the Fermi level it is lowest (0.25) at −0.75 eV."]}, "run_times": {"this_property": ["Our DFT code, r²SCAN+rVV10 single point with density of states (5 atoms, 10×10×10 k-mesh, 18×18×18 k-mesh for the density of states): 68 s on 16 vCPUs (Intel Xeon)."]}}